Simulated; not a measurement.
{"reaction": "IrCl3 + HI → IrCl2I + HCl", "what": "Protolysis in the gas: the I of HI takes the place of Cl on Ir, and that leaves with its H.", "about": "One reaction of two uncharged molecules in the gas. The first is a precursor for atomic layer or chemical vapour deposition, a fragment of one or the product of its earlier exchanges, and the other a co-reactant, etchant, by-product or radical that it may meet. Such reactions run where doses overlap, and are only analogues of those on a surface. The reaction was listed by rule, so the same pair may react faster in another way, and its molecules may never have been made. Each is taken as a monomer, though some, such as BH3 and many of Al's, dimerise. Formulas show which atoms are joined, and no multiple bonds.", "method": {"program": "PySCF 2.15.1, in Gaussian basis sets with density fitting. Elements beyond Kr have scalar-relativistic core potentials, and lighter ones no relativity.", "search": "The learned potential OrbMol-v2 searched each molecule's shapes, conformers and spins. It sought the path from random guesses with the bonds half made, and by drawing the free molecules together, and followed each saddle down on both sides. Isomers of one complex are taken to interconvert freely.", "structures": "The lowest few forms of each molecule and the lowest path's saddles were relaxed in ωB97X-D3(BJ), in def2-TZVP with def2-SVP on C and H. So were that path's intermediates, and the reactants' complex and the deepest one where the potential binds them by over 34 kJ/mol, in one whole spin. That functional also gave the harmonic vibrations (by finite differences), the dipoles, the Mayer bond orders and the Hirshfeld charges, whose free atoms are spherical, spin-restricted Hartree–Fock ones.", "energies": "Single points on those structures in def2-TZVPD, with no counterpoise correction. ωB97M-V is the main method, and each molecule has the spin that is lowest in it. Open shells are unrestricted, and so is a singlet saddle, pair's complex or molecule with a partly filled d shell, where ωB97X-D3(BJ) finds that lower. Those states were tested for stability only in that functional, from which the others start. The d⁰ molecules of Cr, Ru and Os were tested too, unless a doubt says otherwise, but are taken as open shells only where all four functionals prefer that by 8 kJ/mol or more, since exact exchange favours it. Other singlet molecules are restricted and untested. r²SCAN has no exact exchange, and usually puts barriers too low. Spin–orbit coupling is left out, but for the levels of free O, OH and halogen atoms, which are from separate first-order PBE0 runs in our DFT code.", "CCSD(T)": "On restricted Hartree–Fock orbitals with a frozen core, in def2-TZVPP, plus MP2's change on going to def2-QZVPP. It isn't extrapolated to a complete basis. Transition metals' outer s and p shells, and the d shells of Ga to Br and In to I, are correlated in these valence bases with no counterpoise correction, which overbinds their saddles and complexes (by up to 26 kJ/mol, or 39%, in a few tests in MP2).", "thermal_terms": "Ideal gases at 1 bar, of rigid rotors with unscaled harmonic vibrations, each in one conformer. The entropy of modes under about 100 cm⁻¹ is damped by Grimme's formula. All the methods share these terms.", "rates": "Transition-state theory from the free reactants over each saddle, with Eckart's tunnelling. That is in series with their meeting, as hard spheres 5 Å across, and with the products' parting, by detailed balance with such a meeting (or for a single product, with its falling apart at kT/h). They're forward rates, in the limit of high pressure, with any complex in a steady state. An error of 10 kJ/mol changes one eightfold at 300 °C. The shared entropies' error can be tenfold too, and isn't in the spread."}, "known_errors": ["Against measurements on small molecules, ωB97M-V missed three of our five marks. Its reaction enthalpies are off by 7 kJ/mol on average (8%) in 27 cases with no transition metal, which passed, and by 20 (24%) in 14 with one, which missed. Its 16 rates of abstraction are off threefold on average, which passed. Its 12 other rates are off twentyfold, and their changes between like cases by 106%, which missed. The worst are its only two of transition metals: Ti(NMe2)4 with NH3 is ten million times too slow, for no known reason, and Fe(CO)4 with H2, which changes spin, 20,000 times too fast. Its 20 activation energies are off by 7 kJ/mol (42%), which missed. In that order CCSD(T), which lacks that Ti case, is off by 6%, 16%, elevenfold, eightfold and 21%. Four more cases have no calculated rate. Nearly all the rates are of silanes and germanes, and none is of Mo, W, Ru, Rh or Ir, nor of an exchange between centres, a silylation, an addition to an oxo or a transfer of O.", "In 47 random cases with a rate, most of them small, a separate search from other random starts gave one over ten times higher in 1 (2%), by 300,000 times, and over ten times lower in 2.", "DFT refines only the potential's lowest saddle for a stage, unless that fails. "], "molecules": {"IrCl3": {"spin": "triplet", "other_spins_over_it_kJ_mol": {"singlet": {"ωB97M-V": 14.1, "PW6B95-D3(BJ)": 18.3, "PBE0-D3(BJ)": 24.4, "r²SCAN-D4": 32.8}}, "reacting_bonds": ["Ir–Cl 2.18 Å, order 1.14"], "charges_e": ["Ir +0.28"], "dipole_D": 1.08, "symmetry_number": 2}, "HI": {"spin": "singlet", "reacting_bonds": ["H–I 1.61 Å, order 0.99"], "dipole_D": 0.51, "symmetry_number": 1}, "IrCl2I": {"spin": "triplet", "other_spins_over_it_kJ_mol": {"singlet, as one determinant that mixes spins (⟨S²⟩ is 1.01 in ωB97M-V), so the pure spin's gap can be twice this": {"ωB97M-V": 27.3, "PBE0-D3(BJ)": 24.1, "r²SCAN-D4": 25.7}}, "reacting_bonds": ["Ir–I 2.47 Å, order 1.21"], "charges_e": ["Ir +0.20"], "dipole_D": 0.01, "symmetry_number": 2}, "HCl": {"spin": "singlet", "reacting_bonds": ["H–Cl 1.28 Å, order 0.99"], "dipole_D": 1.26, "symmetry_number": 1}}, "reaction_enthalpy_at_298_K_kJ_mol": {"ωB97M-V": -51.8, "PW6B95-D3(BJ)": -57.9, "PBE0-D3(BJ)": -56.7, "r²SCAN-D4": -51.6, "CCSD(T)": -61.6, "range": "10.0 kJ/mol, 18% of their mean size", "signs": "agree"}, "of_which_zero_point_kJ_mol": 2.3, "reaction_entropy_at_298_K_J_mol_K": -3.9, "ωB97M-V_reaction_free_energy_at_1_bar_kJ_mol": {"100 °C": -50.3, "200 °C": -49.8, "300 °C": -49.3, "400 °C": -48.8}, "paths": [{"whole_spin": "triplet", "tries": 64, "path": "The lowest found. A lower one may exist.", "stages": [{"no_barrier": "On the potential the free reactants can fall together into the products' complex with no barrier. ωB97X-D3(BJ) single points at 21 places on that approach, from +2 to -114 kJ/mol over those molecules in their lowest spins, show none over 4 kJ/mol, though one between two of them wouldn't show, and that functional and basis tend to bind more than ωB97M-V does."}], "lowest_complexes_found": [{"what": "the products' complex", "enthalpy_over_the_free_reactants_at_298_K_kJ_mol": {"ωB97M-V": -104.3, "PBE0-D3(BJ)": -103.6, "r²SCAN-D4": -95.4, "range": "8.9 kJ/mol, 9% of their mean size", "signs": "agree"}, "entropy_at_298_K_J_mol_K": -138.2, "parting": ["Ir–Cl 2.44 Å, order 0.43", "H–I 5.10 Å, order 0.00"], "forming": ["Ir–I 2.46 Å, order 1.32", "H–Cl 1.30 Å, order 0.91"], "charge_on_the_first_reactants_atoms_e": -0.19, "spin_on_them": 1.66}, {"what": "the reactants' complex", "enthalpy_over_the_free_reactants_at_298_K_kJ_mol": {"ωB97M-V": -79.6, "PW6B95-D3(BJ)": -74.5, "PBE0-D3(BJ)": -77.8, "r²SCAN-D4": -70.8, "range": "8.8 kJ/mol, 12% of their mean size", "signs": "agree"}, "entropy_at_298_K_J_mol_K": -136.8, "parting": ["Ir–Cl 2.25 Å, order 0.95", "H–I 1.62 Å, order 0.95"], "forming": ["Ir–I 2.60 Å, order 0.60", "H–Cl 2.95 Å, order 0.00"], "charge_on_the_first_reactants_atoms_e": -0.36, "spin_on_them": 1.95}]}], "rates": {"no_saddle": "The methods enter only by the reaction's free energy, so their agreement says nothing of the rate's error.", "°C": [100, 200, 300, 400], "log10_rate_constant_cm3_per_molecule_and_s": {"hard spheres": [-9.6, -9.6, -9.5, -9.5]}, "ωB97M-V_log10_chance_per_collision": [0.0, 0.0, 0.0, 0.0], "ωB97M-V_limited_at_300_°C_by": "the reactants' meeting, so this is only a ceiling, and the need to line up can make the real rate far lower"}, "doubts": ["An open 5d shell has strong spin–orbit coupling, which is left out, and can move these energies by tens of kJ/mol."], "notes_on_the_results": {"doubts": ["A complex didn't converge in PW6B95-D3(BJ)."]}, "run_times": ["search over shapes, conformers and spins, with the learned potential OrbMol-v2, 4 runs (2 to 4 atoms): 7 to 20 s each on 4 vCPUs (AMD EPYC, Intel Xeon).", "ωB97X-D3(BJ) relaxations and vibrations, and single points in four functionals, in PySCF, 2 runs (4 atoms): 2,136 to 2,707 s each on 16 vCPUs (AMD EPYC, Intel Xeon).", "ωB97X-D3(BJ) relaxations and vibrations, and single points in four functionals, in PySCF, 2 runs (2 atoms): 8 to 11 s each on 4 vCPUs (AMD EPYC).", "search for a reaction's path, with the learned potential OrbMol-v2 (6 atoms): 61 s on 16 vCPUs (Intel Xeon).", "ωB97X-D3(BJ) single points along a path, in PySCF (6 atoms): 1,813 s on 8 vCPUs (Intel Xeon).", "ωB97X-D3(BJ) relaxation of a complex, its vibrations, and single points in four functionals, in PySCF, 2 runs (6 atoms): 1,681 to 2,447 s each on 8 vCPUs (AMD EPYC, Intel Xeon).", "CCSD(T) in a triple-zeta basis, and MP2 in that and a quadruple-zeta one, in PySCF, 2 runs (4 atoms): 628 to 1,099 s each on 8 vCPUs (AMD EPYC).", "CCSD(T) in a triple-zeta basis, and MP2 in that and a quadruple-zeta one, in PySCF, 2 runs (2 atoms): 4 to 5 s each on 4 vCPUs (AMD EPYC)."]}